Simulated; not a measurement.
{"material": "Pnma IrSi(101) on Pmn2₁ Cu₂CdSiSe₄(010)", "family": "metals on semiconductors and insulators", "design": {"substrate": "Cu2CdSiSe4", "film": "IrSi", "fit": 1}, "method": "One abrupt interface between two stoichiometric slabs in vacuum, at 0 K, with the film strained to the substrate. Indices are on the axes of each space group's standard setting. Each crystal was relaxed beforehand in r²SCAN+rVV10 in VASP. The learned potential PET-MAD ranked its faces and endings, and with D3 chose the arrangement, and but for magnetic metals and some other magnets set the film's thinning and inner displacements and each slab's far face, which DFT holds as they are. r²SCAN+rVV10 in our DFT code (PAW, 480 eV, dipole correction) relaxed up to 6 Å on each side of the interface, and the same atoms of each slab alone, for up to three pairs of endings. The values are those of the pair with the highest work of separation less the cost of its two cuts, which is the potential's less what the bare slabs gain in DFT. That pair's bare film is then compared, by its shape, with a table, made once beforehand, of the substrates that this library's calculations relaxed for the same cut of its face. Here the most like of them lies clearly above the lowest in a cell that tiles this one, of those with no more paired anions. So the film is also started from that lowest slab, strained to fit, and relaxed and run in the same way as the search's. It ends 0.14 J/m² lower, so the work of separation, the film's bare levels and the dipole are that film's. Band edges are those of the unstrained bulk crystals in HSE06, plus any spin–orbit shift, lined up by the atoms' potentials in each slab's middle, and followed to the interface along any field there. The spin–orbit shifts of Cu₂CdSiSe₄ are from r²SCAN in VASP.", "check_against_measurements": {"summary": "The barriers were compared with published measurements on 249 pairs, whatever face was measured and with a pair's two barriers related by its measured gap, and were 0.45 eV off for electrons and 0.53 for holes (root mean square), with the largest misses on wide gaps. Their differences between two substrates under one metal beat predicting none, though for electrons only narrowly without the gaps of over 5 eV, but those between two metals on one substrate didn't: they were 0.44 eV off against 0.38, though 70% of those measured at 0.2 eV or more had the right sign. The works were compared with those of 62 pairs, mostly from liquid drops on ceramics or glass and then raised by 28% (the median by which the solid metals' calculated surface energies exceed their liquids' measured surface tensions), and were 0.76 J/m² too high on average, most of all on nitrides, SiC and diamond, and their differences were worse than predicting none (1.04 against 0.54 J/m²). The dipole is unchecked. Where two metals' barriers were calculated to differ by 0.65 eV or more, the measured difference was typically a third of that, so a ranking of metals is the calculation's, and may not hold in real contacts. The 25 electron barriers that were calculated at 0.6 eV or less, with 1.5 eV or more for holes, were 0.5 eV too low on average. About a fifth of the library was added after this comparison: most of its magnets, ordered alloys and semimetals, every crystal of over 24 atoms, and those with Pr, Nd or a noble gas. Eleven electron barriers with those metals, seven of them Cr's, were then 0.77 eV off, or 0.43 without Cr on BN, which was 2.2 eV too low. Three more were stopped unfinished.", "properties": {"electron barrier": {"bar": "missed, with an error in a change of substrate of 0.63 eV, against a bar of 0.40 and 1.31 for predicting no change", "least_change_taken_as_resolved": "0.65 eV"}, "hole barrier": {"bar": "missed, with an error in a change of substrate of 0.80 eV, against a bar of 0.40 and 1.71 for predicting no change", "least_change_taken_as_resolved": "0.8 eV"}}, "failed": {"a barrier's change between two metals on one substrate": "an error of 0.44 eV, against a bar of 0.40 and 0.38 for predicting no change", "work of separation": "an error in a change of 1.04 J/m², against a bar of 0.45 and 0.54 for predicting no change"}}, "known_limit": "Against measurements of liquid metals on crystals with a gap, this method's works of separation did worse than predicting no change. They are those of ideal, clean faces, and can be many times the measured ones, above all on diamond, SiC and nitrides.", "warnings": ["Nothing tests how far the two crystals would react in time, or whether this interface could be grown. Other faces, endings or oxygen contents can give very different values."], "caution": "Some of these results are doubtful; see the notes after them.", "substrate": {"formula": "Cu2CdSiSe4", "space_group": "Pmn2_1", "lattice_lengths_A": [7.989, 6.775, 6.556], "face": "(010)", "cells_in_the_ending": 1, "outer_planes_before_relaxing": "Cu₂Se₂, SiSe at 1.0 Å, CdSe at 1.3 Å", "on_the_relaxed_bare_face": "each element's outermost atom lies at a depth of 0.0 Å for Se, 0.8 Å for Cu, 1.2 Å for Si and 1.3 Å for Cd", "hse06_gap_eV": 1.57, "r2scan_rvv10_gap_without_spin_orbit_coupling_eV": 0.8, "spin_orbit_coupling_included": true, "bare_ionisation_energy_eV": 5.58, "bare_electron_affinity_eV": 4.01}, "film": {"formula": "IrSi", "space_group": "Pnma", "lattice_lengths_A": [5.529, 3.248, 6.244], "face": "(101)", "cells_in_the_ending": 1, "outer_planes_before_relaxing": "Si, Ir₂Si at 0.7 Å, Ir₂Si at 2.5 Å", "on_the_relaxed_bare_face": "each element's outermost atom lies at a depth of 0.0 Å for Si and 0.4 Å for Ir", "note": "The lattice lengths are the unstrained crystal's, and the bare levels the strained film's.", "bare_work_function_eV": 5.34}, "fit": "2 cells of IrSi(101) on 1 of Cu₂CdSiSe₄(010), with [010] along [001], in 52.4 Å² and 112 atoms; the film is strained by +0.9% and −4.2% in the plane and +1.8% along its normal", "values": {"electron_barrier_eV": 0.64, "hole_barrier_eV": 0.93, "work_of_separation_J_per_m2": 0.95, "shortest_distance_across_A": 2.42, "interface_dipole_eV": 0.68}, "standard_errors": {}, "definitions": {"electron_barrier_eV": "The substrate's conduction edge less the Fermi level.", "hole_barrier_eV": "The Fermi level less the substrate's valence edge.", "work_of_separation_J_per_m2": "The energy to part the interface into two relaxed slabs, with the film still strained.", "shortest_distance_across_A": "The shortest distance between an atom of the substrate and one of the film.", "interface_dipole_eV": "How far joining raises the film's levels against the substrate's, from where a common vacuum level puts them."}, "search": ["the learned potential PET-MAD, with D3's dispersion, relaxed 32 placings, and has a work of separation of 1.17 J/m² for this one, against its own bare slabs", "Cu₂CdSiSe₄ ends, before relaxing and in one cell of its face, in Cu₂Se₂, SiSe at 1.0 Å, CdSe at 1.3 Å", "IrSi ends, before relaxing and in one cell of its face, in Si, Ir₂Si at 0.7 Å, Ir₂Si at 2.5 Å"], "other_endings": [], "bonding": "shortest distance across 2.42 Å (Si–Cu, the film's atom first); contacts within 1.17 times their covalent radii and 0.7 Å of both atoms' shortest: Si–Cu 7.6 per nm² at 2.42–2.51 Å, Ir–Se 3.8 per nm² at 2.53–2.57 Å, Ir–Cu 5.7 per nm² at 2.56–2.62 Å", "structure": {"cell_A": [[6.556, 0.0, 0.0], [0.0, 7.989, 0.0], [0.0, 0.0, 51.84]], "symbols": "Se Se Cu Cu Se Si Cd Se Se Cd Si Se Cu Cu Se Se Se Se Cu Cu Se Si Cd Se Se Cd Si Se Cu Cu Se Se Se Se Cu Cu Se Si Cd Se Se Cd Si Se Cu Cu Se Se Se Se Cu Cu Se Si Cd Se Se Cd Si Se Cu Cu Se Se Si Si Ir Ir Ir Ir Si Si Si Si Ir Ir Ir Ir Si Si Si Si Ir Ir Ir Ir Si Si Si Si Ir Ir Ir Ir Si Si Si Si Ir Ir Ir Ir Si Si Si Si Ir Ir Ir Ir Si Si", "substrate_atoms": 64, "positions_from_the_learned_potential_A": [[5.72, 2.19, 6.81], [5.72, 5.81, 6.82], [3.56, 2.04, 7.65], [3.55, 5.95, 7.66], [2.25, 3.99, 7.64], [6.5, 4.0, 7.97], [6.41, 0.01, 8.15], [2.56, 7.99, 8.25], [5.91, 4.0, 10.2], [3.24, 3.99, 10.15], [3.23, 0.0, 10.43], [5.52, 0.0, 10.64], [0.0, 2.01, 11.39], [0.0, 5.98, 11.39], [2.39, 1.82, 11.52], [2.39, 6.17, 11.52], [5.67, 2.17, 13.64], [5.67, 5.81, 13.64], [3.28, 1.99, 13.77], [3.28, 6.0, 13.77], [2.24, 3.99, 14.56], [6.5, 3.99, 14.76], [6.53, 0.0, 14.93], [2.63, 0.0, 14.95], [5.9, 3.99, 16.98], [3.25, 3.99, 17.0], [3.23, 0.0, 17.17], [5.52, 0.0, 17.37], [0.0, 2.01, 18.16], [0.0, 5.98, 18.16], [2.39, 1.82, 18.29], [2.39, 6.17, 18.29], [5.67, 2.17, 20.41], [5.67, 5.81, 20.41], [3.28, 1.99, 20.54], [3.28, 6.0, 20.54], [2.24, 3.99, 21.34], [6.5, 3.99, 21.54], [6.53, 0.0, 21.71], [2.63, 0.0, 21.73], [5.9, 3.99, 23.75], [3.25, 3.99, 23.77], [3.23, 0.0, 23.94], [5.52, 0.0, 24.14], [0.0, 2.01, 24.94], [0.0, 5.98, 24.94], [2.39, 1.82, 25.06], [2.39, 6.17, 25.06], [5.67, 2.17, 27.19], [5.67, 5.81, 27.19], [3.27, 1.9, 27.34], [3.28, 5.95, 27.31], [2.25, 3.94, 28.1], [6.51, 4.0, 28.31], [6.5, 7.97, 28.48], [2.58, 7.9, 28.54], [5.9, 4.47, 30.45], [3.24, 3.96, 30.55], [3.19, 7.96, 30.76], [5.43, 0.42, 30.86], [5.56, 2.68, 31.94], [5.61, 6.84, 32.6], [1.99, 1.76, 31.57], [2.53, 6.12, 32.01], [2.2, 2.87, 45.03], [2.2, 6.34, 44.59], [3.84, 4.58, 44.38], [2.2, 0.66, 44.23], [3.84, 6.8, 42.68], [2.2, 2.93, 42.62], [3.84, 1.19, 42.51], [3.84, 4.58, 41.88], [2.2, 6.47, 40.96], [2.21, 1.86, 40.42], [3.84, 0.19, 40.2], [2.2, 4.22, 40.15], [3.82, 2.33, 38.47], [2.21, 6.39, 38.44], [3.84, 4.69, 38.23], [3.84, 0.07, 37.71], [2.2, 1.94, 36.77], [2.22, 5.38, 36.16], [3.78, 3.64, 35.97], [2.17, 7.72, 35.92], [3.81, 5.87, 34.2], [2.09, 1.91, 34.09], [3.88, 0.27, 34.28], [3.93, 3.51, 33.61], [5.48, 2.87, 45.03], [5.48, 6.34, 44.59], [0.56, 4.58, 44.38], [5.48, 0.66, 44.23], [0.56, 6.8, 42.68], [5.48, 2.93, 42.62], [0.57, 1.19, 42.51], [0.57, 4.58, 41.88], [5.48, 6.47, 40.96], [5.48, 1.86, 40.42], [0.56, 0.19, 40.2], [5.48, 4.22, 40.15], [0.59, 2.32, 38.51], [5.48, 6.34, 38.45], [0.58, 4.69, 38.24], [0.56, 0.08, 37.73], [5.49, 1.98, 36.82], [5.48, 5.3, 36.12], [0.65, 3.63, 36.04], [5.49, 7.68, 36.03], [0.54, 5.83, 34.39], [5.58, 1.91, 34.37], [0.5, 0.13, 34.11], [0.46, 3.66, 33.65]], "relaxed_positions_A": [[5.72, 2.19, 6.81], [5.72, 5.81, 6.82], [3.56, 2.04, 7.65], [3.55, 5.95, 7.66], [2.25, 3.99, 7.64], [6.5, 4.0, 7.97], [6.41, 0.01, 8.15], [2.56, 7.99, 8.25], [5.91, 4.0, 10.2], [3.24, 3.99, 10.15], [3.23, 0.0, 10.43], [5.52, 0.0, 10.64], [0.0, 2.01, 11.39], [0.0, 5.98, 11.39], [2.39, 1.82, 11.52], [2.39, 6.17, 11.52], [5.67, 2.17, 13.64], [5.67, 5.81, 13.64], [3.28, 1.99, 13.77], [3.28, 6.0, 13.77], [2.24, 3.99, 14.56], [6.5, 3.99, 14.76], [6.53, 0.0, 14.93], [2.63, 0.0, 14.95], [5.9, 3.99, 16.98], [3.25, 3.99, 17.0], [3.23, 0.0, 17.17], [5.52, 0.0, 17.37], [0.0, 2.01, 18.16], [0.0, 5.98, 18.16], [2.39, 1.82, 18.29], [2.39, 6.17, 18.29], [5.67, 2.17, 20.41], [5.67, 5.81, 20.41], [3.28, 1.99, 20.54], [3.28, 6.0, 20.54], [2.24, 3.99, 21.34], [6.5, 3.99, 21.54], [6.53, 0.0, 21.71], [2.63, 0.0, 21.73], [5.9, 3.99, 23.75], [3.25, 3.99, 23.77], [3.23, 0.0, 23.94], [5.52, 0.0, 24.14], [0.0, 2.01, 24.94], [0.0, 5.98, 24.94], [2.39, 1.82, 25.06], [2.39, 6.17, 25.06], [5.67, 2.17, 27.19], [5.67, 5.81, 27.19], [3.27, 1.92, 27.33], [3.28, 5.96, 27.31], [2.25, 3.95, 28.11], [6.51, 4.0, 28.31], [6.52, 7.96, 28.51], [2.62, 7.92, 28.53], [5.93, 4.49, 30.45], [3.29, 3.99, 30.54], [3.25, 7.98, 30.75], [5.48, 0.44, 30.92], [5.57, 2.75, 32.0], [5.54, 7.0, 32.84], [2.06, 1.78, 31.59], [2.47, 6.14, 31.96], [2.16, 2.83, 45.12], [2.17, 6.29, 44.68], [3.81, 4.53, 44.48], [2.17, 0.61, 44.32], [3.81, 6.75, 42.78], [2.17, 2.88, 42.72], [3.81, 1.14, 42.61], [3.81, 4.53, 41.98], [2.17, 6.42, 41.05], [2.17, 1.81, 40.52], [3.81, 0.14, 40.3], [2.17, 4.17, 40.25], [3.81, 2.33, 38.56], [2.15, 6.36, 38.53], [3.81, 4.69, 38.32], [3.81, 0.06, 37.86], [2.18, 1.91, 36.86], [2.16, 5.4, 36.29], [3.7, 3.68, 36.04], [2.26, 7.72, 36.0], [3.62, 5.84, 34.19], [2.13, 1.93, 34.16], [3.83, 0.23, 34.23], [3.88, 3.57, 33.66], [5.44, 2.83, 45.12], [5.45, 6.29, 44.68], [0.53, 4.53, 44.48], [5.45, 0.61, 44.32], [0.53, 6.75, 42.78], [5.45, 2.88, 42.72], [0.53, 1.14, 42.61], [0.53, 4.53, 41.98], [5.45, 6.42, 41.05], [5.45, 1.81, 40.52], [0.53, 0.14, 40.3], [5.45, 4.17, 40.25], [0.53, 2.28, 38.58], [5.47, 6.32, 38.53], [0.54, 4.64, 38.32], [0.51, 0.05, 37.75], [5.44, 1.99, 36.85], [5.46, 5.26, 36.23], [0.65, 3.58, 36.11], [5.32, 7.66, 36.07], [0.55, 5.85, 34.54], [5.47, 1.92, 34.41], [0.51, 0.18, 34.31], [0.45, 3.68, 33.73]], "largest_force_eV_per_A": 0.069}, "notes_on_the_results": {"warnings": ["The joined cell has rearranged, moving an atom of Cu in Cu₂CdSiSe₄ by 1.8 Å, and another search could end elsewhere.", "The crystals have begun to react or mix, and the values include that. These atoms have lost at least half of their shortest bonds to their own crystal, and are bonded to the other: 1 Cu of Cu₂CdSiSe₄ (from Se to Si) and 2 Se of Cu₂CdSiSe₄ (from Cu to Ir).", "Alone, the slab of IrSi has rearranged, moving an atom of Si by 1.8 Å. Its bare levels are that slab's, and the work is measured against it.", "The joined cell is the search's own, and wasn't started again from the lower bare film, so it may not be the lowest. A lower one would have a higher work, and could have another line-up and dipole.", "The comparison with measurements had each search's own bare slabs and joined cell, so it doesn't test a work that is found this way."]}, "run_times": ["structure search with the learned potential PET-MAD and D3 (112 atoms): 264 s on 16 vCPUs (AMD EPYC).", "r²SCAN+rVV10 potentials and edges of a bulk crystal in our DFT code (16 atoms): 9 s on 16 vCPUs (AMD EPYC).", "HSE06 band edges of a bulk crystal in our DFT code (16 atoms): 16 s on 16 vCPUs (AMD EPYC).", "r²SCAN+rVV10 relaxation of a slab in our DFT code, 3 runs (48 to 112 atoms): 63 to 601 s each on 16 vCPUs (AMD EPYC).", "r²SCAN+rVV10 single point of a slab in our DFT code, 3 runs (48 to 112 atoms): 34 to 357 s each on 16 vCPUs (AMD EPYC, Intel Xeon).", "r²SCAN+rVV10 relaxation of the film that starts from the table's slab in our DFT code (48 atoms): 96 s on 16 vCPUs (Intel Xeon).", "r²SCAN+rVV10 single point of the film that starts from the table's slab in our DFT code (48 atoms): 43 s on 16 vCPUs (Intel Xeon).", "HSE06 band edges of Cu₂CdSiSe₄, at listed points and over the zone, in our DFT code (16 atoms): 21 s on 16 vCPUs (AMD EPYC)."]}